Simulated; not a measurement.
{"material": "P-3m1 CaCd₂P₂(10-11) on P-3m1 SrZn₂As₂(10-11)", "family": "junctions of semiconductors and insulators", "design": {"substrate": "SrZn2As2", "film": "CaCd2P2", "fit": 1}, "method": "One abrupt interface between two stoichiometric slabs in vacuum, at 0 K, with the film strained to the substrate. Indices are on the axes of each space group's standard setting. Each crystal was relaxed beforehand in r²SCAN+rVV10 in VASP. The learned potential PET-MAD ranked its faces and endings, and with D3 chose the arrangement, and but for magnetic metals and some other magnets set the film's thinning and inner displacements and each slab's far face, which DFT holds as they are. r²SCAN+rVV10 in our DFT code (PAW, 480 eV, dipole correction) relaxed up to 6 Å on each side of the interface, and the same atoms of each slab alone, for up to three pairs of endings. The values are those of the pair with the highest work of separation less the cost of its two cuts, which is the potential's less what the bare slabs gain in DFT. Band edges are those of the unstrained bulk crystals in HSE06, plus any spin–orbit shift from r²SCAN in VASP, lined up by the atoms' potentials in each slab's middle, and followed to the interface along any field there.", "check_against_measurements": {"summary": "The valence offsets were compared with published measurements on 103 pairs, whatever face was measured, and the conduction offsets on 40, many of them derived from measured gaps. They were 0.91 and 0.93 eV off (root mean square). Half of the valence offsets were within 0.38 eV, but 19 missed by over 1 eV, and the worst by 3.9 eV. Sorted afterwards, those with a face that is said to be made neutral by a partly filled plane, or with a warning of a field, did no better than predicting no change, and those with a gap of over 6 eV were about 1.2 eV off. The work and the dipole are unchecked. About a fifth of the library was added after this comparison: most of its magnets, ordered alloys and semimetals, every crystal of over 24 atoms, and those with Pr, Nd or a noble gas.", "properties": {"valence offset": {"bar": "missed, with a mean error in a change of 0.92 eV, against a bar of 0.35 and 1.76 for predicting no change", "least_change_taken_as_resolved": "0.95 eV"}, "conduction offset": {"bar": "missed, with a mean error in a change of 0.70 eV, against a bar of 0.35 and 1.42 for predicting no change", "least_change_taken_as_resolved": "0.95 eV"}}}, "warnings": ["Nothing tests how far the two crystals would react in time, or whether this interface could be grown. Other faces, endings or oxygen contents can give very different values."], "substrate": {"formula": "SrZn2As2", "space_group": "P-3m1", "lattice_lengths_A": [4.202, 4.202, 7.247], "face": "(10-11)", "cells_in_the_ending": 1, "outer_planes_before_relaxing": "Zn, SrAs at 0.9 Å, As at 1.2 Å, Zn at 1.9 Å", "on_the_relaxed_bare_face": "each element's outermost atom lies at a depth of 0.0 Å for Zn, 0.1 Å for As and 0.3 Å for Sr", "hse06_gap_eV": 1.09, "r2scan_rvv10_gap_without_spin_orbit_coupling_eV": 0.73, "spin_orbit_coupling_included": true, "bare_ionisation_energy_eV": 3.84, "bare_electron_affinity_eV": 2.75}, "film": {"formula": "CaCd2P2", "space_group": "P-3m1", "lattice_lengths_A": [4.277, 4.277, 7.011], "face": "(10-11)", "cells_in_the_ending": 1, "outer_planes_before_relaxing": "Cd, P at 0.7 Å, Ca at 1.0 Å, P at 1.3 Å", "on_the_relaxed_bare_face": "each element's outermost atom lies at a depth of 0.0 Å for Cd, 0.2 Å for P and 0.6 Å for Ca", "note": "The lattice lengths are the unstrained crystal's, and the bare levels the strained film's.", "hse06_gap_eV": 1.62, "r2scan_rvv10_gap_without_spin_orbit_coupling_eV": 1.33, "spin_orbit_coupling_included": true, "bare_ionisation_energy_eV": 4.39, "bare_electron_affinity_eV": 2.77}, "fit": "1 cell of CaCd₂P₂(10-11) on 1 of SrZn₂As₂(10-11), with [1-210] along [1-210], in 34.1 Å² and 70 atoms; the film is strained by +2.3% and −1.8% in the plane and +0.1% along its normal", "values": {"valence_offset_eV": -0.46, "conduction_offset_eV": 0.07, "work_of_separation_J_per_m2": 1.25, "shortest_distance_across_A": 2.45, "interface_dipole_eV": 0.09, "alignment": "between types I and II, as the two conduction edges are nearly level"}, "standard_errors": {}, "definitions": {"valence_offset_eV": "The film's valence edge less the substrate's.", "conduction_offset_eV": "The film's conduction edge less the substrate's.", "work_of_separation_J_per_m2": "The energy to part the interface into two relaxed slabs, with the film still strained.", "shortest_distance_across_A": "The shortest distance between an atom of the substrate and one of the film.", "interface_dipole_eV": "How far joining raises the film's levels against the substrate's, from where a common vacuum level puts them."}, "search": ["the learned potential PET-MAD, with D3's dispersion, relaxed 32 placings, and has a work of separation of 1.33 J/m² for this one", "SrZn₂As₂ ends, before relaxing and in one cell of its face, in Zn, SrAs at 0.9 Å, As at 1.2 Å, Zn at 1.9 Å", "CaCd₂P₂ ends, before relaxing and in one cell of its face, in Cd, P at 0.7 Å, Ca at 1.0 Å, P at 1.3 Å"], "other_endings": [], "bonding": "shortest distance across 2.45 Å (P–Zn, the film's atom first); contacts within 1.17 times their covalent radii and 0.7 Å of both atoms' shortest: P–Zn 2.9 per nm² at 2.45 Å, Cd–As 2.9 per nm² at 2.65 Å, P–Sr 2.9 per nm² at 3.04 Å, Ca–As 2.9 per nm² at 3.05 Å", "structure": {"cell_A": [[4.202, 0.0, 0.0], [-2.101, 8.109, 0.0], [0.0, 0.0, 57.6]], "symbols": "Zn As Sr As Zn Zn As Sr As Zn Zn As Sr As Zn Zn As Sr As Zn Zn As Sr As Zn Zn As Sr As Zn Zn As Sr As Zn Cd P Ca P Cd Cd P Ca P Cd Cd P Ca P Cd Cd P Ca P Cd Cd P Ca P Cd Cd P Ca P Cd Cd P Ca P Cd", "substrate_atoms": 35, "positions_from_the_learned_potential_A": [[-0.0, 2.88, 7.17], [2.1, 4.11, 7.33], [-0.01, 6.38, 7.51], [-0.01, 0.54, 7.71], [2.1, 1.65, 8.63], [2.1, 4.52, 9.85], [-0.0, 5.74, 10.58], [2.1, 8.04, 10.82], [2.1, 2.23, 11.05], [0.0, 3.44, 11.77], [-0.0, 6.19, 13.09], [2.1, 7.38, 13.86], [2.1, 1.58, 14.06], [-0.0, 3.88, 14.26], [2.1, 5.07, 15.02], [2.1, 7.83, 16.35], [2.1, 0.91, 17.11], [0.0, 3.21, 17.31], [2.1, 5.51, 17.51], [0.0, 6.7, 18.27], [2.1, 1.35, 19.6], [0.0, 2.54, 20.36], [2.1, 4.84, 20.56], [-0.0, 7.15, 20.76], [0.0, 0.23, 21.52], [-0.0, 2.98, 22.85], [2.1, 4.17, 23.6], [-0.0, 6.48, 23.79], [-0.0, 0.68, 24.01], [2.1, 1.87, 24.79], [2.11, 4.56, 26.09], [0.01, 5.77, 26.77], [0.0, 0.01, 27.05], [2.1, 2.3, 27.31], [0.0, 3.48, 28.07], [0.0, 7.72, 50.43], [2.11, 6.3, 50.27], [0.0, 4.24, 49.83], [2.1, 2.14, 49.72], [0.0, 0.99, 48.78], [2.1, 6.01, 47.69], [0.0, 4.62, 46.92], [2.1, 2.5, 46.62], [0.0, 0.35, 46.29], [0.0, 7.1, 45.63], [0.0, 4.18, 44.37], [2.1, 2.83, 43.67], [0.0, 0.7, 43.36], [0.0, 6.67, 43.06], [2.1, 5.33, 42.35], [2.1, 2.41, 41.09], [0.0, 1.06, 40.39], [0.0, 7.04, 40.08], [2.11, 4.9, 39.78], [0.0, 3.56, 39.07], [0.0, 0.64, 37.81], [0.0, 7.4, 37.11], [2.1, 5.27, 36.8], [0.0, 3.13, 36.5], [2.1, 1.79, 35.79], [0.0, 6.98, 34.53], [2.1, 5.61, 33.83], [0.0, 3.48, 33.53], [2.1, 1.38, 33.25], [0.0, 0.01, 32.59], [2.11, 5.15, 31.28], [0.0, 3.81, 30.5], [2.11, 1.72, 30.3], [2.11, 7.69, 30.06], [0.01, 6.32, 29.37]], "relaxed_positions_A": [[-0.0, 2.88, 7.17], [2.1, 4.11, 7.33], [-0.01, 6.38, 7.51], [-0.01, 0.54, 7.71], [2.1, 1.65, 8.63], [2.1, 4.52, 9.85], [-0.0, 5.74, 10.58], [2.1, 8.04, 10.82], [2.1, 2.23, 11.05], [0.0, 3.44, 11.77], [0.0, 6.19, 13.09], [2.1, 7.38, 13.86], [2.1, 1.58, 14.06], [0.0, 3.88, 14.26], [2.1, 5.07, 15.02], [2.1, 7.83, 16.35], [2.1, 0.91, 17.11], [0.0, 3.21, 17.31], [2.1, 5.51, 17.51], [0.0, 6.7, 18.27], [2.1, 1.35, 19.6], [0.0, 2.54, 20.36], [2.1, 4.84, 20.56], [0.0, 7.15, 20.76], [0.0, 0.23, 21.52], [0.0, 2.98, 22.85], [2.1, 4.17, 23.6], [-0.0, 6.48, 23.79], [-0.0, 0.68, 24.01], [2.1, 1.87, 24.79], [2.11, 4.56, 26.09], [0.01, 5.77, 26.77], [0.0, 0.01, 27.05], [2.1, 2.3, 27.31], [0.0, 3.48, 28.07], [0.0, 7.72, 50.43], [2.11, 6.3, 50.27], [0.0, 4.24, 49.83], [2.1, 2.14, 49.72], [0.0, 0.99, 48.78], [2.1, 6.01, 47.69], [0.0, 4.62, 46.92], [2.1, 2.5, 46.62], [0.0, 0.35, 46.29], [0.0, 7.1, 45.63], [0.0, 4.18, 44.37], [2.1, 2.83, 43.67], [0.0, 0.7, 43.36], [0.0, 6.67, 43.06], [2.1, 5.33, 42.35], [2.1, 2.41, 41.09], [0.0, 1.06, 40.39], [0.0, 7.04, 40.08], [2.11, 4.9, 39.78], [0.0, 3.56, 39.07], [0.0, 0.64, 37.81], [0.0, 7.4, 37.11], [2.1, 5.27, 36.8], [0.0, 3.13, 36.5], [2.1, 1.79, 35.79], [0.0, 6.98, 34.53], [2.1, 5.61, 33.83], [0.0, 3.48, 33.53], [2.1, 1.38, 33.25], [0.0, 0.01, 32.59], [2.11, 5.15, 31.28], [0.0, 3.81, 30.5], [2.11, 1.72, 30.3], [2.11, 7.69, 30.06], [0.01, 6.32, 29.37]], "largest_force_eV_per_A": 0.065}, "run_times": ["structure search with the learned potential PET-MAD and D3 (70 atoms): 86 s on 16 vCPUs (AMD EPYC).", "r²SCAN+rVV10 potentials and edges of a bulk crystal in our DFT code, 2 runs (5 atoms): 5 to 6 s each on 16 vCPUs (AMD EPYC).", "HSE06 band edges of a bulk crystal in our DFT code, 2 runs (5 atoms): 7 to 10 s each on 16 vCPUs (AMD EPYC).", "r²SCAN+rVV10 relaxation of a slab in our DFT code, 3 runs (35 to 70 atoms): 40 to 74 s each on 16 vCPUs (AMD EPYC, Intel Xeon).", "r²SCAN+rVV10 single point of a slab in our DFT code, 3 runs (35 to 70 atoms): 40 to 210 s each on 16 vCPUs (Intel Xeon)."]}